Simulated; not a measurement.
{"series": "Adsorption of water and the alcohols, ROH, on amorphous SiO₂ with 4.1 F per nm²", "what_changes": "the group R", "about": "These values are gathered from the members' own records, and the series may have further members that aren't given here. A pair of members is compared in the methods that have both. The methods disagree on it if two put it in opposite orders, each by more than any stated margin, and it's otherwise too close to tell if one is within that margin. Signs are counted likewise. A percentage is null where the mean size is within the margin. Agreement between methods doesn't show that they're right.", "quantities": [{"quantity": "adsorption energy, in eV", "methods_and_checks": ["Plane-wave PAW DFT, with one adsorbate in a periodic slab's cell. A learned potential proposed the poses, r²SCAN+rVV10 relaxed the best, and the other functionals took its lowest structure, which they relaxed again on metals and left as it was elsewhere, so another form may be lower in them. Each value is for the lowest structure found in which the adsorbate stays whole, counted from the clean slab and the free adsorbate, and is negative for binding. A member that reacted in every start, or in effect in its lowest structure, is missing. Reactions weren't searched for and no barrier was calculated, so a member with no remark on a lower product may be only metastable too. Members can also differ in their cell, as each one's coverage shows, and unlike surfaces in their slab's thickness and in how fully they're ended."], "members": [{"member": "H2O", "note": "0.7 per nm²; hydrogen-bonded, reaching below the outermost atoms; counted from a metastable form of the clean slab; its class is unchecked against measurements", "r²SCAN+rVV10": -0.38, "rev-vdW-DF2": -0.32, "RPBE-D3": -0.3, "HSE06-D3": -0.33, "ωB97M-V": -0.37}, {"member": "MeOH", "note": "0.7 per nm²; hydrogen-bonded, reaching below the outermost atoms; counted from a metastable form of the clean slab; its class is unchecked against measurements", "r²SCAN+rVV10": -0.48, "rev-vdW-DF2": -0.38, "RPBE-D3": -0.29, "HSE06-D3": -0.39, "ωB97M-V": -0.5}, {"member": "EtOH", "note": "0.7 per nm²; no bond to the surface, reaching below the outermost atoms; counted from a metastable form of the clean slab; its class is unchecked against measurements", "r²SCAN+rVV10": -0.53, "rev-vdW-DF2": -0.45, "RPBE-D3": -0.41, "HSE06-D3": -0.51, "ωB97M-V": -0.56}, {"member": "iPrOH", "note": "0.7 per nm²; no bond to the surface, reaching below the outermost atoms; counted from a metastable form of the clean slab; its class is unchecked against measurements", "r²SCAN+rVV10": -0.57, "rev-vdW-DF2": -0.49, "RPBE-D3": -0.48, "HSE06-D3": -0.58, "ωB97M-V": -0.6}, {"member": "BuOH", "note": "0.7 per nm²; no bond to the surface, reaching below the outermost atoms; counted from a metastable form of the clean slab; its class is unchecked against measurements", "r²SCAN+rVV10": -0.66, "rev-vdW-DF2": -0.58, "RPBE-D3": -0.57, "HSE06-D3": -0.68, "ωB97M-V": -0.72}], "agreement": {"margin": 0.05, "all methods": {"on_each_member's_sign": {"agree": 5, "disagree": 0}, "on_each_pair's_order": {"agree": 7, "disagree": 0, "too_close_to_tell": 3}}, "rev-vdW-DF2 against r²SCAN+rVV10": {"on_each_member's_sign": {"agree": 5, "disagree": 0}, "on_each_pair's_order": {"agree": 8, "disagree": 0, "too_close_to_tell": 2}, "mean_difference": 0.08, "mean_absolute_difference_as_percent_of_the_mean_size": 15.3, "mean_absolute_difference_in_changes_between_members_as_percent_of_their_mean_size": 12.3}, "RPBE-D3 against r²SCAN+rVV10": {"on_each_member's_sign": {"agree": 5, "disagree": 0}, "on_each_pair's_order": {"agree": 7, "disagree": 0, "too_close_to_tell": 3}, "mean_difference": 0.114, "mean_absolute_difference_as_percent_of_the_mean_size": 21.8, "mean_absolute_difference_in_changes_between_members_as_percent_of_their_mean_size": 38.5}, "HSE06-D3 against r²SCAN+rVV10": {"on_each_member's_sign": {"agree": 5, "disagree": 0}, "on_each_pair's_order": {"agree": 8, "disagree": 0, "too_close_to_tell": 2}, "mean_difference": 0.026, "mean_absolute_difference_as_percent_of_the_mean_size": 7.3, "mean_absolute_difference_in_changes_between_members_as_percent_of_their_mean_size": 43.1}, "ωB97M-V against r²SCAN+rVV10": {"on_each_member's_sign": {"agree": 5, "disagree": 0}, "on_each_pair's_order": {"agree": 8, "disagree": 0, "too_close_to_tell": 2}, "mean_difference": -0.026, "mean_absolute_difference_as_percent_of_the_mean_size": 5.7, "mean_absolute_difference_in_changes_between_members_as_percent_of_their_mean_size": 23.1}}}]}